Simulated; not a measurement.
{"material": "Pmc2₁ AlInN₂(100) [wurtzite (11-20)] on I-42d CuGaS₂(101)", "family": "junctions of semiconductors and insulators", "design": {"substrate": "CuGaS2", "film": "AlInN2", "fit": 1}, "method": "One abrupt interface between two stoichiometric slabs in vacuum, at 0 K, with the film strained to the substrate. Indices are on the axes of each space group's standard setting. Each crystal was relaxed beforehand in r²SCAN+rVV10 in VASP. The learned potential PET-MAD ranked its faces and endings, and with D3 chose the arrangement, and but for magnetic metals and some other magnets set the film's thinning and inner displacements and each slab's far face, which DFT holds as they are. r²SCAN+rVV10 in our DFT code (PAW, 480 eV, dipole correction) relaxed up to 6 Å on each side of the interface, and the same atoms of each slab alone, for up to three pairs of endings. The values are those of the pair with the highest work of separation less the cost of its two cuts, which is the potential's less what the bare slabs gain in DFT. Band edges are those of the unstrained bulk crystals in HSE06, plus any spin–orbit shift from r²SCAN in VASP, lined up by the atoms' potentials in each slab's middle, and followed to the interface along any field there.", "check_against_measurements": {"summary": "The valence offsets were compared with published measurements on 103 pairs, whatever face was measured, and the conduction offsets on 40, many of them derived from measured gaps. They were 0.91 and 0.93 eV off (root mean square). Half of the valence offsets were within 0.38 eV, but 19 missed by over 1 eV, and the worst by 3.9 eV. Sorted afterwards, those with a face that is said to be made neutral by a partly filled plane, or with a warning of a field, did no better than predicting no change, and those with a gap of over 6 eV were about 1.2 eV off. The work and the dipole are unchecked. About a fifth of the library was added after this comparison: most of its magnets, ordered alloys and semimetals, every crystal of over 24 atoms, and those with Pr, Nd or a noble gas.", "properties": {"valence offset": {"bar": "missed, with a mean error in a change of 0.92 eV, against a bar of 0.35 and 1.76 for predicting no change", "least_change_taken_as_resolved": "0.95 eV"}, "conduction offset": {"bar": "missed, with a mean error in a change of 0.70 eV, against a bar of 0.35 and 1.42 for predicting no change", "least_change_taken_as_resolved": "0.95 eV"}}}, "known_limit": "Our DFT code often warns that a k-mesh, which is shifted off Γ, lacks the crystal's symmetry. For 107 bulk crystals with that warning, the HSE06 gaps were within 0.1 eV of VASP's. Its effect on the slabs is untested.", "warnings": ["Under this face, AlInN₂'s ordered cell has planes with unlike shares of In and Al, where a random alloy's are alike. So its bare levels and the values belong to this ordering and ending, and needn't be the alloy's.", "AlInN₂ is a small ordered cell, which stands for a crystal whose mixed atoms are usually disordered. Its gap and band edges may differ from a random one's by a few tenths of an eV.", "Nothing tests how far the two crystals would react in time, or whether this interface could be grown. Other faces, endings or oxygen contents can give very different values."], "substrate": {"formula": "CuGaS2", "space_group": "I-42d", "lattice_lengths_A": [5.306, 5.306, 10.462], "face": "(101)", "cells_in_the_ending": 1, "outer_planes_before_relaxing": "Cu, S at 0.6 Å, Cu at 1.2 Å, S at 1.8 Å", "on_the_relaxed_bare_face": "each element's outermost atom lies at a depth of 0.0 Å for S, 0.5 Å for Cu and 2.0 Å for Ga", "hse06_gap_eV": 2.18, "r2scan_rvv10_gap_without_spin_orbit_coupling_eV": 1.28, "spin_orbit_coupling_included": true, "bare_ionisation_energy_eV": 5.91, "bare_electron_affinity_eV": 3.73}, "film": {"formula": "AlInN2", "space_group": "Pmc2_1", "lattice_lengths_A": [3.288, 5.762, 5.368], "face": "(100)", "cells_in_the_ending": 1, "outer_planes_before_relaxing": "Al₂N₂, In₂N₂ at 1.6 Å", "on_the_relaxed_bare_face": "each element's outermost atom lies at a depth of 0.0 Å for N, 0.3 Å for Al and 1.6 Å for In", "note": "The lattice lengths are the unstrained crystal's, and the bare levels the strained film's.", "hse06_gap_eV": 2.51, "r2scan_rvv10_gap_without_spin_orbit_coupling_eV": 1.75, "spin_orbit_coupling_included": true, "bare_ionisation_energy_eV": 6.82, "bare_electron_affinity_eV": 4.3}, "fit": "2 cells of AlInN₂(100) on 2 of CuGaS₂(101), with [001] along [010], in 62.2 Å² and 176 atoms; the film is strained by +1.8% and −1.2% in the plane and −0.2% along its normal", "values": {"valence_offset_eV": -1.33, "conduction_offset_eV": -1.0, "work_of_separation_J_per_m2": 1.18, "shortest_distance_across_A": 1.95, "interface_dipole_eV": -0.42, "alignment": "staggered (type II), with the lower conduction edge in AlInN₂ and the higher valence edge in CuGaS₂"}, "standard_errors": {"work_of_separation_J_per_m2": 0.01, "valence_offset_eV": 0.52, "conduction_offset_eV": 0.52, "interface_dipole_eV": 0.13, "shortest_distance_across_A": 0.03}, "definitions": {"valence_offset_eV": "The film's valence edge less the substrate's.", "conduction_offset_eV": "The film's conduction edge less the substrate's.", "work_of_separation_J_per_m2": "The energy to part the interface into two relaxed slabs, with the film still strained.", "shortest_distance_across_A": "The shortest distance between an atom of the substrate and one of the film.", "interface_dipole_eV": "How far joining raises the film's levels against the substrate's, from where a common vacuum level puts them.", "standard_errors": "Rough allowances for tied endings, a field in a slab, charge in r²SCAN's bands or a semimetal's gap on the k-mesh. They aren't statistical, and leave out the method's own error."}, "search": ["the learned potential PET-MAD, with D3's dispersion, relaxed 64 placings of 4 pairs of endings, and has a work of separation of 1.28 J/m² for this one", "CuGaS₂ ends, before relaxing and in one cell of its face, in Cu, S at 0.6 Å, Cu at 1.2 Å, S at 1.8 Å", "AlInN₂ ends, before relaxing and in one cell of its face, in Al₂N₂, In₂N₂ at 1.6 Å", "AlInN₂'s indices are on its ordered cell's axes, and its (100) is the (11-20) face of its parent wurtzite"], "other_endings": ["in the same DFT with CuGaS₂ ending in S, Ga at 0.6 Å, S at 1.2 Å, Ga at 1.8 Å and AlInN₂ ending in In₂N₂, Al₂N₂ at 1.6 Å, which ranks 0.02 J/m² behind: valence offset −0.29 eV, conduction offset +0.04 eV, dipole −0.69 eV and work of separation 1.15 J/m², with a bare ionisation energy of 6.10 eV for CuGaS₂, a bare ionisation energy of 5.71 eV for AlInN₂ and N–Ga nearest across (its joined cell's furthest atom, of Ga, moved 2.39 Å; less sure, for a rearranged joined cell)", "in the same DFT with CuGaS₂ ending in S, Ga at 0.6 Å, S at 1.2 Å, Ga at 1.8 Å, which ranks 0.11 J/m² behind: valence offset −1.29 eV, conduction offset −0.96 eV, dipole −0.57 eV and work of separation 1.07 J/m², with a bare ionisation energy of 6.10 eV for CuGaS₂ and N–Ga nearest across (its joined cell's furthest atom, of S, moved 0.66 Å)", "another pair of endings ties with the first, in this ranking or in the potential's alone, so its values could have come first"], "bonding": "shortest distance across 1.95 Å (N–Cu, the film's atom first); contacts within 1.17 times their covalent radii and 0.7 Å of both atoms' shortest: N–Cu 6.4 per nm² at 1.95–2.07 Å, Al–S 3.2 per nm² at 2.38–2.42 Å, Al–Cu 3.2 per nm² at 2.45–2.60 Å", "structure": {"cell_A": [[5.306, 0.0, 0.0], [0.0, 11.731, 0.0], [0.0, 0.0, 56.0]], "symbols": "S Ga S Ga S Cu S Cu S Ga S Ga S Cu S Cu S Ga S Ga S Cu S Cu S Ga S Ga S Cu S Cu S Ga S Ga S Cu S Cu S Ga S Ga S Cu S Cu S Ga S Ga S Cu S Cu S Ga S Ga S Cu S Cu S Ga S Ga S Cu S Cu S Ga S Ga S Cu S Cu In In N N Al Al N N In In N N Al Al N N In In N N Al Al N N In In N N Al Al N N In In N N Al Al N N In In N N Al Al N N In In N N Al Al N N In In N N Al Al N N In In N N Al Al N N In In N N Al Al N N In In N N Al Al N N In In N N Al Al N N", "substrate_atoms": 80, "positions_from_the_learned_potential_A": [[3.98, 5.03, 6.98], [2.27, 0.77, 8.1], [1.27, 2.74, 7.96], [2.64, 4.39, 8.66], [4.05, 0.37, 9.39], [0.1, 2.17, 9.85], [3.97, 3.87, 10.49], [5.27, 5.65, 11.07], [1.33, 1.57, 11.68], [2.65, 3.33, 12.27], [1.32, 5.1, 12.86], [0.0, 1.0, 13.45], [3.98, 2.77, 14.05], [0.0, 4.53, 14.64], [1.33, 0.43, 15.23], [2.65, 2.2, 15.82], [1.33, 3.96, 16.41], [2.65, 5.73, 17.0], [3.98, 1.63, 17.59], [0.0, 3.4, 18.18], [3.98, 5.17, 18.78], [2.65, 1.07, 19.37], [1.33, 2.83, 19.96], [2.65, 4.6, 20.55], [3.98, 0.5, 21.14], [0.0, 2.27, 21.73], [3.98, 4.03, 22.32], [0.0, 5.8, 22.92], [1.33, 1.7, 23.51], [2.65, 3.47, 24.1], [1.35, 5.25, 24.62], [0.17, 1.02, 25.4], [4.05, 2.79, 25.75], [5.29, 4.62, 26.34], [1.34, 0.54, 27.34], [2.71, 2.43, 27.57], [1.51, 4.26, 27.9], [5.07, 0.21, 29.15], [3.92, 2.28, 29.47], [0.48, 3.38, 29.69], [1.33, 10.9, 6.98], [4.92, 6.64, 8.1], [3.92, 8.6, 7.96], [5.3, 10.26, 8.66], [1.4, 6.24, 9.39], [2.75, 8.04, 9.85], [1.31, 9.74, 10.49], [2.62, 11.51, 11.07], [3.98, 7.43, 11.68], [0.0, 9.2, 12.27], [3.98, 10.96, 12.86], [2.65, 6.86, 13.45], [1.33, 8.63, 14.05], [2.65, 10.4, 14.64], [3.98, 6.3, 15.23], [0.0, 8.06, 15.82], [3.98, 9.83, 16.41], [0.0, 11.6, 17.0], [1.32, 7.5, 17.59], [2.65, 9.26, 18.18], [1.33, 11.03, 18.78], [0.0, 6.93, 19.37], [3.98, 8.7, 19.96], [0.0, 10.46, 20.55], [1.33, 6.36, 21.14], [2.65, 8.13, 21.73], [1.32, 9.9, 22.32], [2.65, 11.66, 22.92], [3.98, 7.57, 23.51], [0.0, 9.33, 24.1], [3.97, 11.11, 24.73], [2.65, 7.0, 25.29], [1.35, 8.77, 25.86], [2.65, 10.53, 26.53], [3.99, 6.38, 27.03], [0.11, 8.05, 27.64], [4.11, 9.92, 28.22], [3.53, 6.23, 29.24], [1.42, 7.26, 29.34], [2.47, 9.2, 29.48], [0.9, 2.92, 48.99], [3.56, 6.94, 48.99], [4.15, 3.07, 49.02], [1.5, 6.79, 49.02], [3.62, 3.98, 47.47], [0.97, 5.87, 47.47], [1.75, 4.16, 47.49], [4.4, 5.7, 47.49], [0.98, 3.01, 45.81], [3.63, 6.84, 45.82], [4.1, 3.1, 45.81], [1.45, 6.75, 45.81], [3.6, 3.99, 44.18], [0.94, 5.87, 44.18], [1.72, 4.14, 44.18], [4.37, 5.72, 44.18], [0.96, 3.01, 42.54], [3.61, 6.85, 42.54], [4.09, 3.09, 42.54], [1.44, 6.76, 42.54], [3.6, 3.99, 40.9], [0.94, 5.87, 40.9], [1.72, 4.14, 40.9], [4.37, 5.72, 40.9], [0.96, 3.01, 39.26], [3.61, 6.85, 39.26], [4.09, 3.09, 39.26], [1.44, 6.76, 39.26], [3.6, 3.99, 37.62], [0.94, 5.87, 37.62], [1.72, 4.14, 37.62], [4.37, 5.72, 37.62], [0.96, 3.01, 35.98], [3.61, 6.85, 35.98], [4.09, 3.09, 35.98], [1.44, 6.76, 35.98], [3.57, 4.01, 34.37], [0.92, 5.86, 34.36], [1.7, 4.15, 34.34], [4.34, 5.73, 34.31], [0.94, 3.04, 32.68], [3.58, 6.79, 32.61], [4.07, 3.14, 32.73], [1.4, 6.72, 32.7], [3.48, 3.99, 31.14], [0.81, 5.82, 31.12], [1.64, 4.17, 31.03], [4.28, 5.66, 30.93], [0.9, 8.79, 48.99], [3.56, 1.07, 48.99], [4.15, 8.94, 49.02], [1.5, 0.92, 49.02], [3.62, 9.85, 47.47], [0.97, 0.01, 47.47], [1.75, 10.02, 47.49], [4.4, 11.57, 47.49], [0.98, 8.88, 45.81], [3.63, 0.98, 45.82], [4.1, 8.97, 45.81], [1.45, 0.89, 45.81], [3.6, 9.85, 44.18], [0.94, 11.73, 44.18], [1.72, 10.0, 44.18], [4.37, 11.58, 44.18], [0.96, 8.87, 42.54], [3.61, 0.98, 42.54], [4.09, 8.96, 42.54], [1.44, 0.9, 42.54], [3.6, 9.85, 40.9], [0.94, 11.73, 40.9], [1.72, 10.0, 40.9], [4.37, 11.58, 40.9], [0.96, 8.87, 39.26], [3.61, 0.98, 39.26], [4.09, 8.96, 39.26], [1.44, 0.9, 39.26], [3.6, 9.85, 37.62], [0.94, 11.73, 37.62], [1.72, 10.0, 37.62], [4.37, 11.58, 37.62], [0.96, 8.87, 35.98], [3.61, 0.98, 35.98], [4.09, 8.96, 35.98], [1.44, 0.9, 35.98], [3.61, 9.86, 34.4], [0.96, 11.72, 34.39], [1.73, 10.0, 34.32], [4.38, 11.59, 34.3], [1.02, 8.81, 32.67], [3.69, 1.05, 32.63], [4.16, 8.89, 32.8], [1.53, 0.95, 32.8], [3.68, 10.03, 31.46], [1.03, 11.58, 31.44], [1.91, 10.05, 31.14], [4.59, 11.52, 31.09]], "relaxed_positions_A": [[3.98, 5.03, 6.98], [2.27, 0.77, 8.1], [1.27, 2.74, 7.96], [2.64, 4.39, 8.66], [4.05, 0.37, 9.39], [0.1, 2.17, 9.85], [3.97, 3.87, 10.49], [5.27, 5.65, 11.07], [1.33, 1.57, 11.68], [2.65, 3.33, 12.27], [1.32, 5.1, 12.86], [0.0, 1.0, 13.45], [3.98, 2.77, 14.05], [0.0, 4.53, 14.64], [1.33, 0.43, 15.23], [2.65, 2.2, 15.82], [1.33, 3.96, 16.41], [2.65, 5.73, 17.0], [3.98, 1.63, 17.59], [0.0, 3.4, 18.18], [3.98, 5.17, 18.78], [2.65, 1.07, 19.37], [1.33, 2.83, 19.96], [2.65, 4.6, 20.55], [3.98, 0.5, 21.14], [0.0, 2.27, 21.73], [3.98, 4.03, 22.32], [0.0, 5.8, 22.92], [1.33, 1.7, 23.51], [2.65, 3.47, 24.1], [1.35, 5.25, 24.63], [0.14, 1.04, 25.39], [4.03, 2.81, 25.77], [5.28, 4.63, 26.34], [1.33, 0.55, 27.32], [2.69, 2.44, 27.57], [1.48, 4.27, 27.92], [5.14, 0.26, 29.16], [3.89, 2.26, 29.5], [0.49, 3.32, 29.72], [1.33, 10.9, 6.98], [4.92, 6.64, 8.1], [3.92, 8.6, 7.96], [5.3, 10.26, 8.66], [1.4, 6.24, 9.39], [2.75, 8.04, 9.85], [1.31, 9.74, 10.49], [2.62, 11.51, 11.07], [3.98, 7.43, 11.68], [0.0, 9.2, 12.27], [3.98, 10.96, 12.86], [2.65, 6.86, 13.45], [1.33, 8.63, 14.05], [2.65, 10.4, 14.64], [3.98, 6.3, 15.23], [0.0, 8.06, 15.82], [3.98, 9.83, 16.41], [0.0, 11.6, 17.0], [1.32, 7.5, 17.59], [2.65, 9.26, 18.18], [1.33, 11.03, 18.78], [0.0, 6.93, 19.37], [3.98, 8.7, 19.96], [0.0, 10.46, 20.55], [1.33, 6.36, 21.14], [2.65, 8.13, 21.73], [1.32, 9.9, 22.32], [2.65, 11.66, 22.92], [3.98, 7.57, 23.51], [0.0, 9.33, 24.1], [3.97, 11.11, 24.73], [2.65, 7.0, 25.29], [1.35, 8.77, 25.86], [2.65, 10.54, 26.52], [3.97, 6.38, 27.04], [0.09, 8.04, 27.63], [4.11, 9.93, 28.22], [3.49, 6.23, 29.27], [1.4, 7.29, 29.35], [2.46, 9.22, 29.48], [0.91, 2.92, 49.01], [3.56, 6.94, 49.01], [4.15, 3.07, 49.05], [1.5, 6.79, 49.04], [3.62, 3.98, 47.5], [0.97, 5.87, 47.5], [1.75, 4.16, 47.51], [4.4, 5.7, 47.51], [0.98, 3.01, 45.84], [3.63, 6.84, 45.84], [4.1, 3.1, 45.83], [1.45, 6.75, 45.83], [3.6, 3.99, 44.2], [0.95, 5.86, 44.2], [1.73, 4.14, 44.2], [4.38, 5.72, 44.2], [0.96, 3.01, 42.56], [3.62, 6.84, 42.56], [4.1, 3.09, 42.56], [1.44, 6.76, 42.56], [3.6, 3.99, 40.92], [0.95, 5.86, 40.92], [1.73, 4.14, 40.92], [4.38, 5.72, 40.92], [0.96, 3.01, 39.28], [3.62, 6.84, 39.28], [4.1, 3.09, 39.28], [1.44, 6.76, 39.28], [3.6, 3.99, 37.64], [0.95, 5.86, 37.64], [1.73, 4.14, 37.64], [4.38, 5.72, 37.64], [0.96, 3.01, 36.0], [3.62, 6.84, 36.0], [4.1, 3.09, 36.0], [1.44, 6.76, 36.0], [3.57, 4.01, 34.39], [0.92, 5.86, 34.38], [1.7, 4.15, 34.37], [4.35, 5.72, 34.34], [0.94, 3.05, 32.69], [3.59, 6.78, 32.61], [4.07, 3.13, 32.76], [1.41, 6.72, 32.72], [3.48, 3.98, 31.15], [0.82, 5.82, 31.13], [1.65, 4.17, 31.06], [4.29, 5.65, 30.95], [0.91, 8.78, 49.01], [3.56, 1.07, 49.01], [4.15, 8.94, 49.05], [1.5, 0.92, 49.04], [3.62, 9.85, 47.5], [0.97, 0.01, 47.5], [1.75, 10.02, 47.51], [4.4, 11.57, 47.51], [0.98, 8.88, 45.84], [3.63, 0.98, 45.84], [4.1, 8.97, 45.83], [1.45, 0.89, 45.83], [3.6, 9.85, 44.2], [0.95, 11.73, 44.2], [1.73, 10.0, 44.2], [4.38, 11.58, 44.2], [0.96, 8.87, 42.56], [3.62, 0.98, 42.56], [4.1, 8.96, 42.56], [1.44, 0.9, 42.56], [3.6, 9.85, 40.92], [0.95, 11.73, 40.92], [1.73, 10.0, 40.92], [4.38, 11.58, 40.92], [0.96, 8.87, 39.28], [3.62, 0.98, 39.28], [4.1, 8.96, 39.28], [1.44, 0.9, 39.28], [3.6, 9.85, 37.64], [0.95, 11.73, 37.64], [1.73, 10.0, 37.64], [4.38, 11.58, 37.64], [0.96, 8.87, 36.0], [3.62, 0.98, 36.0], [4.1, 8.96, 36.0], [1.44, 0.9, 36.0], [3.61, 9.86, 34.41], [0.96, 11.72, 34.4], [1.73, 10.0, 34.35], [4.39, 11.59, 34.33], [1.03, 8.82, 32.67], [3.7, 1.04, 32.63], [4.17, 8.89, 32.82], [1.53, 0.95, 32.82], [3.71, 10.01, 31.44], [1.06, 11.6, 31.41], [1.93, 10.06, 31.17], [4.61, 11.52, 31.11]], "largest_force_eV_per_A": 0.033}, "run_times": ["structure search with the learned potential PET-MAD and D3 (176 atoms): 406 s on 16 vCPUs (Intel Xeon).", "r²SCAN+rVV10 potentials and edges of a bulk crystal in our DFT code, 2 runs (8 atoms): 5 to 7 s each on 16 vCPUs (AMD EPYC).", "HSE06 band edges of a bulk crystal in our DFT code, 2 runs (8 atoms): 9 to 11 s each on 16 vCPUs (AMD EPYC).", "r²SCAN+rVV10 relaxation of a slab in our DFT code, 7 runs (80 to 176 atoms): 75 to 1,144 s each on 16 vCPUs (AMD EPYC, Intel Xeon).", "r²SCAN+rVV10 single point of a slab in our DFT code, 7 runs (80 to 176 atoms): 26 to 361 s each on 16 vCPUs (AMD EPYC, Intel Xeon)."]}